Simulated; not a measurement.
{"material": "amorphous Si₅₀La₃₈Al₇Ti₅ oxide", "family": "silicate, aluminate and oxynitride glasses", "design": {"Al": 7, "Mg": 0, "Sr": 0, "La": 38, "Y": 0, "Sc": 0, "Ta": 0, "Ti": 5, "nitrogen": 0}, "nominal_atomic_percent": {"Si": 18.02, "La": 13.69, "Al": 2.52, "Ti": 1.8, "O": 63.96}, "method": "One small cell of this glass, which a learned potential quenched from the melt. r²SCAN in the DFT code relaxed the atoms without spin, in a cell whose volume the potential had set, and HSE06 was run on the result. A gap lies between a cell's highest filled and lowest empty levels at Γ, so tail and defect states count. The formation energy is from the elements' crystals and O₂ and N₂ molecules, with no correction. The quench is many orders of magnitude faster than any real melt's, and the glass has no hydrogen or pores, so a deposited film may be denser or lighter. This composition may crystallise or unmix when it is really melted.", "check_against_measurements": "None of these values has been checked against measurements.", "atoms_in_the_cell": {"Al": 2, "La": 10, "O": 50, "Si": 14, "Ti": 2}, "shows_crystalline_order": false, "formation_energy_ev_per_atom": -3.268, "r2scan_gap_ev": 3.663, "hse06_gap_ev": 4.984, "relaxation": {"converged": true, "steps": 8, "energy_change_ev": -0.133, "largest_force_left_ev_per_angstrom": 0.049}, "structure_from_the_learned_potential": {"cubic_cell_side_angstrom": 10.421, "positions_angstrom": {"Al": [[0.06, 5.939, 10.194], [2.286, 4.865, 5.09]], "La": [[5.751, 5.015, 8.23], [1.09, 8.713, 3.2], [2.401, 3.723, 9.688], [5.515, 10.247, 5.275], [2.151, 7.854, 7.187], [0.8, 1.726, 5.737], [7.633, 3.212, 5.567], [3.867, 0.386, 8.968], [4.722, 6.899, 0.86], [7.785, 9.866, 0.87]], "O": [[5.466, 0.431, 0.367], [7.542, 3.347, 8.02], [1.66, 8.909, 1.06], [2.219, 3.069, 2.092], [3.996, 8.469, 9.449], [3.174, 8.477, 5.12], [3.469, 7.483, 2.783], [8.615, 8.976, 7.627], [1.707, 1.361, 0.334], [3.514, 0.868, 6.449], [9.51, 6.468, 7.111], [4.051, 5.165, 9.846], [10.071, 3.426, 2.129], [1.691, 9.726, 8.823], [4.226, 3.012, 7.899], [7.586, 3.196, 2.802], [5.613, 7.543, 4.507], [1.216, 0.728, 3.153], [1.18, 5.187, 0.963], [10.004, 3.814, 6.418], [4.339, 6.97, 7.344], [2.749, 3.245, 5.615], [6.306, 5.135, 1.41], [9.384, 8.015, 2.347], [7.708, 0.832, 8.9], [5.244, 2.669, 1.807], [0.154, 8.516, 5.792], [1.226, 4.91, 3.704], [6.251, 7.18, 9.098], [5.43, 9.449, 7.584], [1.486, 5.614, 6.493], [7.204, 2.954, 0.15], [7.708, 5.974, 3.667], [6.689, 5.457, 6.0], [3.541, 0.758, 2.143], [10.001, 9.913, 10.095], [8.863, 1.015, 1.942], [7.919, 7.842, 5.475], [9.368, 2.148, 4.34], [7.523, 0.652, 6.224], [5.376, 2.411, 5.534], [1.659, 1.993, 8.228], [0.673, 7.438, 9.505], [0.419, 4.918, 8.774], [9.611, 2.417, 9.628], [9.878, 0.801, 7.443], [8.932, 5.953, 0.504], [6.001, 0.292, 2.973], [6.803, 7.858, 1.481], [3.679, 5.806, 4.823]], "Si": [[9.202, 7.955, 6.472], [3.99, 2.442, 6.373], [5.112, 1.027, 1.846], [0.91, 8.941, 10.076], [6.582, 3.572, 1.542], [6.954, 6.641, 4.93], [8.363, 0.165, 7.502], [0.058, 5.136, 7.185], [3.977, 7.288, 4.307], [2.069, 1.412, 1.954], [8.026, 2.452, 9.271], [9.026, 2.357, 2.767], [1.041, 4.214, 2.279], [5.12, 8.028, 8.317]], "Ti": [[0.405, 1.094, 9.198], [8.14, 6.714, 1.965]]}}, "structure_relaxed_by_dft": {"cubic_cell_side_angstrom": 10.421, "positions_angstrom": {"Al": [[0.05, 5.938, 10.214], [2.276, 4.878, 5.12]], "La": [[5.783, 5.063, 8.238], [1.117, 8.688, 3.139], [2.451, 3.742, 9.707], [5.483, 10.254, 5.275], [2.208, 7.854, 7.197], [0.766, 1.758, 5.746], [7.6, 3.226, 5.549], [3.89, 0.367, 9.004], [4.711, 6.932, 0.874], [7.831, 9.864, 0.858]], "O": [[5.462, 0.378, 0.409], [7.559, 3.329, 7.985], [1.719, 8.908, 1.019], [2.225, 3.078, 2.105], [3.958, 8.452, 9.41], [3.236, 8.528, 5.134], [3.432, 7.445, 2.821], [8.607, 8.959, 7.632], [1.745, 1.367, 0.338], [3.5, 0.879, 6.479], [9.445, 6.418, 7.146], [4.035, 5.231, 9.81], [10.078, 3.435, 2.13], [1.681, 9.738, 8.799], [4.202, 3.055, 7.908], [7.583, 3.195, 2.746], [5.617, 7.529, 4.473], [1.207, 0.734, 3.147], [1.197, 5.206, 0.989], [9.997, 3.805, 6.433], [4.406, 6.983, 7.322], [2.72, 3.241, 5.629], [6.264, 5.123, 1.365], [9.402, 8.036, 2.252], [7.694, 0.808, 8.89], [5.236, 2.656, 1.758], [0.157, 8.423, 5.821], [1.228, 4.919, 3.724], [6.254, 7.21, 9.121], [5.422, 9.468, 7.605], [1.46, 5.622, 6.527], [7.17, 2.931, 0.099], [7.737, 5.997, 3.634], [6.679, 5.447, 5.959], [3.543, 0.761, 2.184], [10.026, 9.908, 10.111], [8.901, 1.022, 1.94], [7.914, 7.82, 5.492], [9.344, 2.176, 4.335], [7.532, 0.641, 6.216], [5.344, 2.407, 5.546], [1.634, 2.0, 8.22], [0.687, 7.431, 9.51], [0.408, 4.899, 8.801], [9.599, 2.389, 9.619], [9.879, 0.769, 7.46], [8.915, 5.918, 0.499], [6.017, 0.327, 3.003], [6.817, 7.864, 1.482], [3.662, 5.838, 4.907]], "Si": [[9.191, 7.915, 6.495], [3.97, 2.45, 6.399], [5.114, 1.017, 1.867], [0.921, 8.941, 10.058], [6.564, 3.569, 1.496], [6.96, 6.633, 4.896], [8.356, 0.143, 7.498], [0.039, 5.125, 7.216], [3.979, 7.296, 4.334], [2.076, 1.419, 1.963], [8.019, 2.435, 9.239], [9.024, 2.367, 2.754], [1.05, 4.22, 2.292], [5.132, 8.038, 8.324]], "Ti": [[0.416, 1.099, 9.186], [8.152, 6.737, 1.939]]}}, "run_times": ["a learned potential's quench at 7 K/ps in LAMMPS, 4 melts to a run, 4 runs (397 to 402 atoms): 2,724 to 2,747 s each on 4 vCPUs (Intel Xeon).", "a learned potential's quench of 6 small cells in LAMMPS (78 atoms): 266 s on 4 vCPUs (AMD EPYC).", "r²SCAN relaxation, 6 runs (78 to 83 atoms): 50 to 157 s each on 16 vCPUs (Intel Xeon).", "r²SCAN single point, 6 runs (78 to 83 atoms): 9 to 21 s each on 16 vCPUs (Intel Xeon).", "HSE06 single point, 6 runs (78 to 83 atoms): 24 to 52 s each on 16 vCPUs (Intel Xeon)."]}